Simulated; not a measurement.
{"formula": "V9Mn2", "space_group": "C2/m", "property": "plasma frequency and Fermi velocity", "method": {"name": "r²SCAN", "program": "The DFT code and BoltzTraP2 26.3.1", "known_error": "In our tests on 28 metals, its plasma frequencies missed the measured ones by 13% in the median and were mostly too high, most of all in the magnets Fe and FeSn, at 1.7 and 2.6 times the measured."}, "notes": ["BoltzTraP2 interpolated the bands from 10226 irreducible k-points. The sums over the Fermi surface are at 300 K, without spin–orbit coupling. The plasma frequency is Drude's, unscreened. All electrons are taken to have one mean free path λ, which isn't calculated. Correlations that make electrons heavier are left out."], "caution": "Some of these results are doubtful; see the notes after them.", "values": {"plasma_frequency_eV": 4.79, "rms_fermi_velocity_1e5_m_per_s": 3.26, "resistivity_times_mean_free_path_1e-16_ohm_m2": 7.9, "lowest_plasma_frequency_eV": 4.45, "highest_plasma_frequency_eV": 5.04, "resistivity_times_mean_free_path_along_best_axis_1e-16_ohm_m2": 7.05, "resistivity_times_mean_free_path_along_worst_axis_1e-16_ohm_m2": 8.88}, "structure": {"cell": {"a": 12.067, "b": 4.097, "c": 6.44, "beta": 119.42}, "sites": [["V", "2a", 0, 0, 0], ["V", "4i", 0.0964, 0, 0.4574], ["V", "4i", 0.1817, 0, 0.9186], ["V", "4i", 0.3592, 0, 0.8049], ["V", "4i", 0.4495, 0, 0.2742], ["Mn", "4i", 0.2739, 0, 0.3657]], "relaxed_in": "r²SCAN", "starting_structure": "a guess, made by putting other elements into another crystal's structure, and relaxing or resizing it with learned potentials"}, "ground_state": {"method": "r²SCAN", "program": "dft", "energy_above_hull_meV_per_atom": 16, "magnetic_order": "none"}, "notes_on_the_results": {"notes": ["The plasma frequency is 5.04 eV along b, 4.84 at 15° from the normal to the ab plane and 4.45 at 15° from a, with a root mean square of 4.79. On their own k-mesh, these sums have 1.04 states per eV and atom at the Fermi level.", "The resistivity times λ is 7.05 × 10⁻¹⁶ Ω m² along b, 7.99 at 24° from the normal to the ab plane and 8.88 at 4° from [10−1], with a harmonic mean of 7.90.", "These figures aren't quite converged: between the two densest k-meshes that were used, the lowest, the middle and the highest plasma frequency differ by 0.12, 0.16 and 0.18 eV, and their root mean square by 3%."]}, "run_times": {"this_property": ["r²SCAN single point with band energies, 19 runs (11 atoms, 320 k-points): from 14 s (bands at 153 k-points) to 35 s (bands at 1,136 k-points) on 16 vCPUs (AMD EPYC), summing to 8.0 min.", "BoltzTraP2, band interpolation and Boltzmann transport, 3 runs (11 atoms, 9 bands): from 4 s (153 irreducible k-points) to 8 s (1,214 irreducible k-points) on 4 vCPUs (AMD EPYC), summing to 18 s.", "BoltzTraP2, band interpolation and Boltzmann transport, 2 runs (11 atoms, 9 bands): 32 s (3,634 irreducible k-points) and 7.0 min (10,226 irreducible k-points) on 32 vCPUs (AMD EPYC).", "Together these used 6.1 vCPU-hours."]}}